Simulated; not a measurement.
{"series": "Adsorption of the hydrides of C, N, O and F on Si(110), with one H on each top Si atom, beyond DFT", "what_changes": "the element", "about": "These values are gathered from the members' own records, and the series may have further members that aren't given here. A pair of members is compared in the methods that have both. The methods disagree on it if two put it in opposite orders, each by more than any stated margin, and it's otherwise too close to tell if one is within that margin. Signs are counted likewise. A percentage is null where the mean size is within the margin. Agreement between methods doesn't show that they're right.", "quantities": [{"quantity": "adsorption energy, in eV", "methods_and_checks": ["Plane-wave PAW DFT, with one adsorbate in a periodic slab's cell. A learned potential proposed the poses, r²SCAN+rVV10 relaxed the best, and the other functionals took its lowest structure, which they relaxed again on metals and left as it was elsewhere, so another form may be lower in them. Each value is for the lowest structure found in which the adsorbate stays whole, counted from the clean slab and the free adsorbate, and is negative for binding. A member that reacted in every start, or in effect in its lowest structure, is missing. Reactions weren't searched for and no barrier was calculated, so a member with no remark on a lower product may be only metastable too. Members can also differ in their cell, as each one's coverage shows, and unlike surfaces in their slab's thickness and in how fully they're ended. The methods beyond DFT are single points on r²SCAN+rVV10's structures. The RPA takes the whole slab and PBEsol's orbitals, and rSE adds renormalised single excitations. A CCSD(T)-corrected value is RPA+rSE's on the slab, or failing that r²SCAN+rVV10's, plus CCSD(T)'s difference from it on a capped cluster."], "members": [{"member": "NH3", "note": "0.8 per nm²; no bond to the surface; in r²SCAN+rVV10 its class is unchecked against measurements; in CCSD(T) its class is unchecked against measurements", "CCSD(T)-corrected": -0.15, "RPA+rSE": -0.16, "RPA": -0.1, "r²SCAN+rVV10": -0.16, "rev-vdW-DF2": -0.15, "RPBE-D3": -0.14, "HSE06-D3": -0.16, "ωB97M-V": -0.18}, {"member": "H2O", "note": "0.8 per nm²; no bond to the surface; in r²SCAN+rVV10 its class is unchecked against measurements; in CCSD(T) its class is unchecked against measurements", "CCSD(T)-corrected": -0.11, "RPA+rSE": -0.13, "RPA": -0.07, "r²SCAN+rVV10": -0.14, "rev-vdW-DF2": -0.12, "RPBE-D3": -0.12, "HSE06-D3": -0.12, "ωB97M-V": -0.14}, {"member": "HF", "note": "0.8 per nm²; no bond to the surface; in r²SCAN+rVV10 its class is unchecked against measurements; in CCSD(T) its class is unchecked against measurements", "CCSD(T)-corrected": -0.09, "RPA+rSE": -0.13, "RPA": -0.05, "r²SCAN+rVV10": -0.15, "rev-vdW-DF2": -0.13, "RPBE-D3": -0.12, "HSE06-D3": -0.13, "ωB97M-V": -0.12}], "agreement": {"margin": 0.05, "all methods": {"on_each_member's_sign": {"agree": 2, "disagree": 0, "too_close_to_tell": 1}, "on_each_pair's_order": {"agree": 0, "disagree": 0, "too_close_to_tell": 3}}, "RPA+rSE against CCSD(T)-corrected": {"on_each_member's_sign": {"agree": 3, "disagree": 0}, "on_each_pair's_order": {"agree": 0, "disagree": 0, "too_close_to_tell": 3}, "mean_difference": -0.0233, "mean_absolute_difference_as_percent_of_the_mean_size": 20.0, "mean_absolute_difference_in_changes_between_members_as_percent_of_their_mean_size": null}, "RPA against CCSD(T)-corrected": {"on_each_member's_sign": {"agree": 2, "disagree": 0, "too_close_to_tell": 1}, "on_each_pair's_order": {"agree": 0, "disagree": 0, "too_close_to_tell": 3}, "mean_difference": 0.0433, "mean_absolute_difference_as_percent_of_the_mean_size": 37.1, "mean_absolute_difference_in_changes_between_members_as_percent_of_their_mean_size": null}, "r²SCAN+rVV10 against CCSD(T)-corrected": {"on_each_member's_sign": {"agree": 3, "disagree": 0}, "on_each_pair's_order": {"agree": 0, "disagree": 0, "too_close_to_tell": 3}, "mean_difference": -0.0333, "mean_absolute_difference_as_percent_of_the_mean_size": 28.6, "mean_absolute_difference_in_changes_between_members_as_percent_of_their_mean_size": null}, "rev-vdW-DF2 against CCSD(T)-corrected": {"on_each_member's_sign": {"agree": 3, "disagree": 0}, "on_each_pair's_order": {"agree": 0, "disagree": 0, "too_close_to_tell": 3}, "mean_difference": -0.0167, "mean_absolute_difference_as_percent_of_the_mean_size": 14.3, "mean_absolute_difference_in_changes_between_members_as_percent_of_their_mean_size": null}, "RPBE-D3 against CCSD(T)-corrected": {"on_each_member's_sign": {"agree": 3, "disagree": 0}, "on_each_pair's_order": {"agree": 0, "disagree": 0, "too_close_to_tell": 3}, "mean_difference": -0.01, "mean_absolute_difference_as_percent_of_the_mean_size": 14.3, "mean_absolute_difference_in_changes_between_members_as_percent_of_their_mean_size": null}, "HSE06-D3 against CCSD(T)-corrected": {"on_each_member's_sign": {"agree": 3, "disagree": 0}, "on_each_pair's_order": {"agree": 0, "disagree": 0, "too_close_to_tell": 3}, "mean_difference": -0.02, "mean_absolute_difference_as_percent_of_the_mean_size": 17.1, "mean_absolute_difference_in_changes_between_members_as_percent_of_their_mean_size": null}, "ωB97M-V against CCSD(T)-corrected": {"on_each_member's_sign": {"agree": 3, "disagree": 0}, "on_each_pair's_order": {"agree": 1, "disagree": 0, "too_close_to_tell": 2}, "mean_difference": -0.03, "mean_absolute_difference_as_percent_of_the_mean_size": 25.7, "mean_absolute_difference_in_changes_between_members_as_percent_of_their_mean_size": null}}}]}